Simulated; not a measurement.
{"formula": "Pm3MgAlS7", "space_group": "P6_3", "property": "effective masses", "method": {"name": "r²SCAN without spin–orbit coupling or phonons, as the bare bands' conductivity masses, averaged over each edge's carriers at 300 K", "program": "Our DFT code and BoltzTraP2 26.3.1", "known_error": "We have no test with 4f electrons in the core, and in our tests against HSE06 with spin–orbit coupling, r²SCAN's mean masses were 8% off for the electrons of 12 semiconductors and 13% off for the holes of nine, which were mostly too light."}, "notes": ["A carrier's mass is the harmonic mean over directions.", "The distance to the next band is the least at one k-point, among the states within 0.1 eV of the edge.", "Real 4f levels, which are left out, can lie within the gap, and then take the place of a band edge.", "Spin–orbit coupling splits a degenerate valence top, and can make the holes' density-of-states mass lighter.", "Coordinates of k are in the reciprocal axes of the conventional cell.", "The remaining notes are on the crystal's structure and ground state.", "Pm is calculated as trivalent, with its 4f electrons held in the core, so their moment and levels are left out. Its PAW file is pslibrary's, regenerated with an added f projector that was set by agreement with VASP.", "The gap in r²SCAN is usually too narrow, but the 4f levels that are left out, above all Pr's and Tb's, can really lie inside a wide gap, and make the real one narrower still."], "values": {"electron_mass_mₑ": 1.8, "electron_masses_by_direction_mₑ": {"in the ab plane": 3.1, "along c": 0.98}, "electron_density_of_states_mass_mₑ": 4.1, "effective_density_of_conduction_states_at_300_K_per_cm3": 2.1e+20, "conduction_bottom_at": "near k = (0.33, 0.33, 0.43)", "distance_to_the_next_conduction_band_eV": 0.0, "hole_mass_mₑ": 1.1, "hole_masses_by_direction_mₑ": {"in the ab plane": 0.97, "along c": 1.6}, "hole_density_of_states_mass_mₑ": 1.6, "effective_density_of_valence_states_at_300_K_per_cm3": 5.1e+19, "valence_top_at": "Γ", "distance_to_the_next_valence_band_eV": 0.0}, "structure": {"cell": {"a": 9.928, "c": 6.188}, "sites": [["Pm", "6c", 0.1501, 0.379, 0], ["Mg", "2a", 0, 0, 0.3157], ["Al", "2b", "1/3", "2/3", 0.422], ["S", "2b", "1/3", "2/3", 0.7824], ["S", "6c", 0.0966, 0.5749, 0.2726], ["S", "6c", 0.0987, 0.239, 0.5755]], "relaxed_in": "r²SCAN", "starting_structure": "a guess, made by putting other elements into another crystal's structure, and relaxing or resizing it with learned potentials"}, "ground_state": {"method": "r²SCAN", "program": "our DFT code", "energy_above_hull_meV_per_atom": 0, "magnetic_order_without_4f_moments": "none"}, "notes_on_the_results": {"notes": ["Two bands meet at the valence top, to within 5 meV."]}, "run_times": {"this_property": ["Our DFT code, r²SCAN single point with band energies, 6 runs (24 atoms, 36 k-points): from 12 s (bands at 20 k-points) to 2.4 min (bands at 320 k-points) on 16 vCPUs (Intel Xeon), summing to 7.2 min.", "Our DFT code, r²SCAN single point with band energies (24 atoms, 36 k-points, bands at 2 k-points): 34 s on 4 vCPUs (Intel Xeon).", "BoltzTraP2, band interpolation and Boltzmann transport (24 atoms, 10 bands, 635 irreducible k-points): 14 s on 4 vCPUs (AMD EPYC).", "Together these used 2.0 vCPU-hours."]}}